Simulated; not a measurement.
{"property": "nucleation of a metal on a surface: a small cluster, flat against heaped", "metal": "Cu", "atoms": 4, "substrate": "a free monolayer of MoS₂, with one top S in 16 missing", "series": ["Cu clusters on a free monolayer of MoS₂, with one top S in 16 missing, by the number of atoms", "Clusters of 4 atoms on a free monolayer of MoS₂, with one top S in 16 missing, by the metal", "Clusters of 4 Cu atoms, by the substrate"], "slab": "The sheet has the bulk crystal's lattice, and one atom is held so that it can't drift. Its cell has 47 atoms.", "method": "Plane-wave PAW DFT, with a dipole correction, a 2×2 k-mesh and 0.03 eV of Gaussian smearing, from which the energies are extrapolated to none. r²SCAN+rVV10 (cutoff 450 eV) chose the structures. PBEsol (420 eV) and rev-vdW-DF2 (420 eV) relaxed those again wherever they give a value, with no wider search. All are on r²SCAN+rVV10's lattice. HSE06+D3(BJ) (420 eV) gives single points on r²SCAN+rVV10's structures. In the DFT code each final energy had a search for lower electronic states with collinear spins, which doesn't try every magnetic order. There is no spin–orbit, zero-point or thermal term, and no vibrations were calculated. The free atom is in each method's lowest state, which needn't be the real atom's.", "search": "The learned potentials PET-MAD-S v1.6.0 and PET-OMat-S v1.0.0 (with D3) and a third one relaxed 450 random, grown and altered starts, and any that split or came within 4.3 Å of its periodic image was dropped. r²SCAN+rVV10 at 450 eV on a 1×1 k-mesh shifted off Γ began to relax 17 of their low structures, and went on with 6, of which 3 had the full settings. A potential also chose some of the relaxations' steps, but every structure here ends on DFT's own forces (at most 0.06 eV/Å, or 0.08 in the other relaxed methods).", "definitions": "A cluster is heaped if an atom sits on top of others, or stands over 1.2 Å above one and clearly further from the slab, so an upright one counts. Any other is called flat, and can be tilted, puckered or even three-dimensional. Either may be a saddle. One under which a bond of the slab has parted counts apart, as reacted. Reactions, alloying and defects weren't searched for. But for their difference, the energies are of the lower of flat and heaped, and a positive binding is a gain.", "known_errors": "This method missed our own marks against measurements. In r²SCAN+rVV10, dimers' binding on metals had a median error of 47% (0.09 eV; always guessing the measured median gives 34%), too strong in 6 of 14, with the right sign in 10 of 11 changes over 0.1 eV. Lone atoms' binding, nearly all on metals, had a median error of 26% (0.53 eV; always guessing the measured median gives 15%), too strong in 21 of 26, with the right sign in 48 of 62 changes over 0.1 eV. Whether the flat cluster of six is the lower gave the observed wetting in 50 of 59 pairs, and wrongly said 'wets' in 9 and 'does not wet' in 0, while guessing that metals alone are wetted gets 50. No nitride, silica or passivated face was among these. A search of twice the effort from another seed, on 25 random pairs of this sort, ended over 0.1 eV lower for 8 of 129 structures and as much higher for 1 (by at most 1.2 eV, or 11% of that one's binding against free atoms). It found 6 forms that the first hadn't, and missed 3. With a denser mesh (and a metal one layer thicker) or a wider sheet, the binding per atom of 12 clusters of four against free atoms moved by at most 0.09 eV (2%). Heaped less flat moved by at most 0.11 eV (10% of its mean size), but for one case whose new search missed the lowest heap, by 2.0 eV.", "doubts": ["The lone adatom sits in the cell's one vacancy, so a binding against lone adatoms or smaller clusters sets one cluster on one vacancy against parts that each have their own. It's far weaker than the binding of an atom that arrives over the perfect sheet, and a negative value doesn't mean that the atoms repel."], "note": "Its flat form's atoms differ in height by 1.5 Å, so that form isn't a level layer.", "energies_eV": {"heaped less flat, for the whole cluster (positive if flat is lower)": {"r²SCAN+rVV10": -0.62, "PBEsol": -0.58, "rev-vdW-DF2": -0.53, "HSE06+D3(BJ)": -0.52}, "binding per atom, against lone adatoms": {"r²SCAN+rVV10": -0.2, "PBEsol": -0.19, "rev-vdW-DF2": -0.23, "HSE06+D3(BJ)": -0.44}, "binding of the last atom, against a lone adatom": {"r²SCAN+rVV10": 0.06, "PBEsol": 0.02, "rev-vdW-DF2": -0.02}, "energy per atom over the bulk metal": {"r²SCAN+rVV10": 1.03, "PBEsol": 1.0, "rev-vdW-DF2": 0.95}, "binding per atom, against free atoms": {"r²SCAN+rVV10": 3.11, "PBEsol": 3.08, "rev-vdW-DF2": 2.65, "HSE06+D3(BJ)": 2.86}, "binding against two clusters, of 2 and 2 atoms": {"r²SCAN+rVV10": 0.71, "PBEsol": 0.66, "rev-vdW-DF2": 1.04, "HSE06+D3(BJ)": 0.3}}, "agreement_on_the_sign": {"heaped less flat, for the whole cluster (positive if flat is lower)": "all 4 methods agree", "binding per atom, against lone adatoms": "all 4 methods agree"}, "structures_in_r²SCAN+rVV10": {"surface_cell_ang": [[12.69, 0.0], [-6.35, 10.99]], "flat": {"shape": "three-dimensional", "raised_atoms": 0, "distances_between_neighbours_ang": [2.3, 2.3, 2.35, 2.35, 2.39, 3.26], "each_atom's_nearest_in_the_slab_ang": ["S 2.27", "Mo 2.53, Mo 2.53, Mo 2.81, S 2.82, S 2.82", "S 2.27", "S 2.24, S 2.25"], "heights_over_the_clean_slab's_highest_atom_but_H_ang": [1.68, 0.14, 1.68, 1.22], "largest_move_of_a_slab_atom_but_H_ang": 0.13, "bader_charge_e": 0.72, "atoms'_Hirshfeld_moments_muB": [0.0, 0.2, 0.0, 0.0], "moment_of_the_cell_muB": 2.0, "highest_filled_and_lowest_empty_level_on_the_mesh_from_the_vacuum_eV": [-4.54, -4.15], "binding_within_the_cluster_lifted_off_and_frozen_eV": 6.18, "binding_of_that_frozen_cluster_to_the_slab_eV": 5.65, "distance_to_its_periodic_image_ang": 9.4, "atoms_from_its_middle_ang": ["Cu -1.06 1.27 0.50", "Cu -0.68 -0.39 -1.04", "Cu 0.57 -1.55 0.50", "Cu 1.16 0.67 0.04"], "nearest_slab_atoms_ang": ["S 1.21 2.53 -1.21", "S 2.80 -0.22 -1.21", "S 1.16 -2.90 -1.22", "S -1.93 2.46 -1.22", "Mo -0.39 -2.08 -2.90", "Mo -2.00 0.70 -2.90", "Mo 1.20 0.69 -2.83", "S -3.49 -0.23 -1.27", "S -1.94 -2.91 -1.27", "S -0.37 -0.22 -4.39"]}, "heaped": {"shape": "three-dimensional", "raised_atoms": 1, "distances_between_neighbours_ang": [2.35, 2.35, 2.35, 2.39, 2.39, 2.39], "each_atom's_nearest_in_the_slab_ang": ["S 2.29, S 2.29", "S 2.29, S 2.29", "S 4.27", "S 2.29, S 2.29"], "heights_over_the_clean_slab's_highest_atom_but_H_ang": [0.96, 0.96, 2.87, 0.97], "largest_move_of_a_slab_atom_but_H_ang": 0.1, "bader_charge_e": 0.85, "atoms'_Hirshfeld_moments_muB": [0.0, 0.0, 0.0, 0.0], "moment_of_the_cell_muB": 2.0, "highest_filled_and_lowest_empty_level_on_the_mesh_from_the_vacuum_eV": [-4.38, -3.74], "binding_within_the_cluster_lifted_off_and_frozen_eV": 6.04, "binding_of_that_frozen_cluster_to_the_slab_eV": 6.4, "distance_to_its_periodic_image_ang": 10.3, "atoms_from_its_middle_ang": ["Cu -1.20 0.69 -0.48", "Cu 1.19 0.69 -0.48", "Cu 0.00 0.00 1.43", "Cu 0.00 -1.38 -0.47"], "nearest_slab_atoms_ang": ["S -1.58 -2.70 -1.47", "S -3.13 -0.02 -1.47", "S 3.14 -0.02 -1.47", "S 1.59 -2.70 -1.47", "S 1.55 2.73 -1.47", "S -1.55 2.73 -1.47", "Mo 1.59 0.92 -3.11", "Mo -1.58 0.92 -3.11", "Mo 0.00 -1.83 -3.11"]}}, "states_in_HSE06+D3(BJ)": {"flat": {"moment_of_the_cell_muB": 2.0, "highest_filled_and_lowest_empty_level_on_the_mesh_from_the_vacuum_eV": [-4.9, -3.85]}, "heaped": {"moment_of_the_cell_muB": 2.0, "highest_filled_and_lowest_empty_level_on_the_mesh_from_the_vacuum_eV": [-4.74, -3.45]}, "clean slab": {"band_edges_from_the_vacuum_on_a_3x3_mesh_through_Gamma_eV": [-6.25, -4.62]}, "D3's_part_of_heaped_less_flat_which_can_jump_with_coordination_eV": 0.11}, "lone_adatom": {"binding_against_the_free_atom_eV": {"r²SCAN+rVV10": 3.31, "PBEsol": 3.27, "rev-vdW-DF2": 2.89, "HSE06+D3(BJ)": 3.29}, "in_r²SCAN+rVV10": {"each_atom's_nearest_in_the_slab_ang": ["Mo 2.59, Mo 2.59, Mo 2.59"], "heights_over_the_clean_slab's_highest_atom_but_H_ang": [0.21], "largest_move_of_a_slab_atom_but_H_ang": 0.13, "bader_charge_e": 0.11, "atoms'_Hirshfeld_moments_muB": [0.1], "moment_of_the_cell_muB": 1.0, "highest_filled_and_lowest_empty_level_on_the_mesh_from_the_vacuum_eV": [-5.05, -4.72]}}, "free_atom's_unpaired_electrons": {"r²SCAN+rVV10": 1.0, "PBEsol": 1.0, "rev-vdW-DF2": 1.0, "HSE06+D3(BJ)": 1.0}, "bulk_metal_cohesive_energy_eV": {"r²SCAN+rVV10": 4.14, "PBEsol": 4.08, "rev-vdW-DF2": 3.6}, "clean_slab_in_r²SCAN+rVV10": {"band_edges_from_the_vacuum_on_a_3x3_mesh_through_Gamma_eV": [-6.02, -4.85]}, "other_runs": "Those of the lone adatom, the clean slab and the other references are in this pair's record of two atoms, and each smaller cluster's in its own.", "run_times": ["relaxations with a learned potential, and not DFT, 5 runs (51 atoms): 1 to 13 s each on one shared H100.", "search for a cluster's structures on the learned potential PET-MAD-S v1.6.0 (51 atoms): 336 s on 8 vCPUs (AMD EPYC).", "search for a cluster's structures on the learned potential PET-OMat-S v1.0.0 (51 atoms): 202 s on 8 vCPUs (AMD EPYC).", "r²SCAN+rVV10 points of a first look at a cluster, in the DFT code, 11 runs (51 atoms): 57 to 112 s each on 8 vCPUs (AMD EPYC).", "r²SCAN+rVV10 points of a first look at a cluster (first steps chosen on PET-MAD-S v1.6.0, corrected to them), in the DFT code, 3 runs (51 atoms): 67 to 104 s each on 8 vCPUs (AMD EPYC).", "r²SCAN+rVV10 points of a first look at a cluster (first steps chosen on PET-OMat-S v1.0.0, corrected to them), in the DFT code, 3 runs (51 atoms): 78 to 106 s each on 8 vCPUs (AMD EPYC).", "r²SCAN+rVV10 points that relax a cluster, in the DFT code, 4 runs (51 atoms): 76 to 223 s each on 8 vCPUs (AMD EPYC).", "r²SCAN+rVV10 points that relax a cluster (first steps chosen on PET-MAD-S v1.6.0, corrected to them), in the DFT code (51 atoms): 66 s on 8 vCPUs (AMD EPYC).", "r²SCAN+rVV10 points that relax a cluster, with the search for lower states (first steps chosen on PET-OMat-S v1.0.0, corrected to them), in the DFT code (51 atoms): 345 s on 16 vCPUs (AMD EPYC).", "r²SCAN+rVV10 points that relax a cluster, with the search for lower states, in the DFT code (51 atoms): 354 s on 16 vCPUs (AMD EPYC).", "r²SCAN+rVV10 points that relax a cluster, with the search for lower states (first steps chosen on PET-MAD-S v1.6.0, corrected to them), in the DFT code (51 atoms): 238 s on 16 vCPUs (AMD EPYC).", "PBEsol points that relax a cluster, with the search for lower states (first steps chosen on PET-OMat-S v1.0.0, corrected to them), in the DFT code (51 atoms): 187 s on 16 vCPUs (AMD EPYC).", "rev-vdW-DF2 points that relax a cluster, with the search for lower states (first steps chosen on PET-OMat-S v1.0.0, corrected to them), in the DFT code (51 atoms): 282 s on 16 vCPUs (Intel Xeon).", "HSE06+D3(BJ) single point of a cluster on its slab, with the search for lower states, in the DFT code, 2 runs (51 atoms): 44 to 47 s each on one H100.", "r²SCAN+rVV10 single points of a cluster lifted off its slab, with the search for lower states, in the DFT code, 2 runs (4 atoms): 144 s each on 8 vCPUs (AMD EPYC).", "PBEsol points that relax a cluster, with the search for lower states, in the DFT code (51 atoms): 141 s on 16 vCPUs (AMD EPYC).", "rev-vdW-DF2 points that relax a cluster, with the search for lower states, in the DFT code (51 atoms): 191 s on 16 vCPUs (AMD EPYC)."]}